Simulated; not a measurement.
{"material": "I4₁/amd HfSiO₄(110) on I-42d AgAlTe₂(110)", "family": "junctions of semiconductors and insulators", "design": {"substrate": "AgAlTe2", "film": "HfSiO4", "fit": 1}, "method": "One abrupt interface between two stoichiometric slabs in vacuum, at 0 K, with the film strained to the substrate. Indices are on the axes of each space group's standard setting. Each crystal was relaxed beforehand in r²SCAN+rVV10 in VASP. The learned potential PET-MAD ranked its faces and endings, and with D3 chose the arrangement, and but for magnetic metals and some other magnets set the film's thinning and inner displacements and each slab's far face, which DFT holds as they are. r²SCAN+rVV10 in our DFT code (PAW, 480 eV, dipole correction) relaxed up to 6 Å on each side of the interface, and the same atoms of each slab alone, for up to three pairs of endings. The values are those of the pair with the highest work of separation less the cost of its two cuts, which is the potential's less what the bare slabs gain in DFT. Band edges are those of the unstrained bulk crystals in HSE06, plus any spin–orbit shift from r²SCAN in VASP, lined up by the atoms' potentials in each slab's middle, and followed to the interface along any field there.", "check_against_measurements": {"summary": "The valence offsets were compared with published measurements on 103 pairs, whatever face was measured, and the conduction offsets on 40, many of them derived from measured gaps. They were 0.91 and 0.93 eV off (root mean square). Half of the valence offsets were within 0.38 eV, but 19 missed by over 1 eV, and the worst by 3.9 eV. Sorted afterwards, those with a face that is said to be made neutral by a partly filled plane, or with a warning of a field, did no better than predicting no change, and those with a gap of over 6 eV were about 1.2 eV off. The work and the dipole are unchecked. About a fifth of the library was added after this comparison: most of its magnets, ordered alloys and semimetals, every crystal of over 24 atoms, and those with Pr, Nd or a noble gas.", "properties": {"valence offset": {"bar": "missed, with a mean error in a change of 0.92 eV, against a bar of 0.35 and 1.76 for predicting no change", "least_change_taken_as_resolved": "0.95 eV"}, "conduction offset": {"bar": "missed, with a mean error in a change of 0.70 eV, against a bar of 0.35 and 1.42 for predicting no change", "least_change_taken_as_resolved": "0.95 eV"}}}, "known_limit": "Our DFT code often warns that a k-mesh, which is shifted off Γ, lacks the crystal's symmetry. For 107 bulk crystals with that warning, the HSE06 gaps were within 0.1 eV of VASP's. Its effect on the slabs is untested.", "warnings": ["Nothing tests how far the two crystals would react in time, or whether this interface could be grown. Other faces, endings or oxygen contents can give very different values."], "substrate": {"formula": "AgAlTe2", "space_group": "I-42d", "lattice_lengths_A": [6.338, 6.338, 12.03], "face": "(110)", "cells_in_the_ending": 1, "outer_planes_before_relaxing": "AgAlTe₂, AgAlTe₂ at 2.3 Å", "on_the_relaxed_bare_face": "each element's outermost atom lies at a depth of 0.0 Å for Te, 1.2 Å for Al and 1.3 Å for Ag", "hse06_gap_eV": 1.96, "r2scan_rvv10_gap_without_spin_orbit_coupling_eV": 1.71, "spin_orbit_coupling_included": true, "bare_ionisation_energy_eV": 5.51, "bare_electron_affinity_eV": 3.55}, "film": {"formula": "HfSiO4", "space_group": "I4_1/amd", "lattice_lengths_A": [6.557, 6.557, 5.963], "face": "(110)", "cells_in_the_ending": 1, "outer_planes_before_relaxing": "O₂, HfSi at 0.9 Å, O₂ at 1.7 Å, O₂ at 2.3 Å", "on_the_relaxed_bare_face": "each element's outermost atom lies at a depth of 0.0 Å for O, 0.8 Å for Si and 1.0 Å for Hf", "note": "The lattice lengths are the unstrained crystal's, and the bare levels the strained film's.", "hse06_gap_eV": 7.29, "r2scan_rvv10_gap_without_spin_orbit_coupling_eV": 6.06, "spin_orbit_coupling_included": true, "bare_ionisation_energy_eV": 9.41, "bare_electron_affinity_eV": 2.12}, "fit": "4 cells of HfSiO₄(110) on 2 of AgAlTe₂(110), with [1-10] along [1-10], in 107.8 Å² and 264 atoms; the film is strained by +0.9% and −3.3% in the plane and +1.9% along its normal", "values": {"valence_offset_eV": -4.09, "conduction_offset_eV": 1.24, "work_of_separation_J_per_m2": 0.59, "shortest_distance_across_A": 1.8, "interface_dipole_eV": -0.19, "alignment": "straddling (type I), with the lower conduction edge in AgAlTe₂ and the higher valence edge in AgAlTe₂"}, "standard_errors": {}, "definitions": {"valence_offset_eV": "The film's valence edge less the substrate's.", "conduction_offset_eV": "The film's conduction edge less the substrate's.", "work_of_separation_J_per_m2": "The energy to part the interface into two relaxed slabs, with the film still strained.", "shortest_distance_across_A": "The shortest distance between an atom of the substrate and one of the film.", "interface_dipole_eV": "How far joining raises the film's levels against the substrate's, from where a common vacuum level puts them."}, "search": ["the learned potential PET-MAD, with D3's dispersion, relaxed 32 placings, and has a work of separation of 0.62 J/m² for this one", "AgAlTe₂ ends, before relaxing and in one cell of its face, in AgAlTe₂, AgAlTe₂ at 2.3 Å", "HfSiO₄ ends, before relaxing and in one cell of its face, in O₂, HfSi at 0.9 Å, O₂ at 1.7 Å, O₂ at 2.3 Å"], "other_endings": [], "bonding": "shortest distance across 1.80 Å (O–Al, the film's atom first); contacts within 1.17 times their covalent radii and 0.7 Å of both atoms' shortest: O–Al 1.9 per nm² at 1.80–1.84 Å, Hf–Te 2.8 per nm² at 3.08–3.41 Å", "structure": {"cell_A": [[5.355, 7.187, 0.0], [-9.647, 7.187, 0.0], [0.0, 0.0, 51.84]], "symbols": "Te Ag Al Te Te Ag Al Te Te Ag Al Te Te Ag Al Te Te Ag Al Te Te Ag Al Te Te Ag Al Te Te Ag Al Te Te Ag Al Te Te Ag Al Te Te Ag Al Te Te Ag Al Te Te Ag Al Te Te Ag Al Te Te Ag Al Te Te Ag Al Te Te Ag Al Te Te Ag Al Te O O Hf Si O O O O Hf Si O O O O Hf Si O O O O Hf Si O O O O Hf Si O O O O Hf Si O O O O Hf Si O O O O Hf Si O O O O Hf Si O O O O Hf Si O O O O Hf Si O O O O Hf Si O O O O Hf Si O O O O Hf Si O O O O Hf Si O O O O Hf Si O O O O Hf Si O O O O Hf Si O O O O Hf Si O O O O Hf Si O O O O Hf Si O O O O Hf Si O O O O Hf Si O O O O Hf Si O O O O Hf Si O O O O Hf Si O O O O Hf Si O O O O Hf Si O O O O Hf Si O O O O Hf Si O O O O Hf Si O O O O Hf Si O O", "substrate_atoms": 72, "positions_from_the_learned_potential_A": [[0.2, 2.84, 6.55], [-0.34, 0.5, 7.82], [2.14, 3.8, 7.81], [2.62, 6.29, 7.2], [-5.67, 9.89, 9.29], [-0.66, 3.46, 9.1], [-5.91, 7.27, 9.38], [-0.85, 6.29, 9.53], [2.86, 6.36, 11.51], [2.68, 3.59, 11.6], [-9.65, 7.19, 11.6], [0.08, 2.62, 11.7], [-0.99, 6.22, 13.75], [-5.9, 7.19, 13.85], [-1.07, 3.59, 13.85], [-5.71, 9.96, 13.94], [0.19, 2.77, 16.0], [0.0, 0.0, 16.09], [2.68, 3.59, 16.09], [2.76, 6.22, 16.18], [-5.82, 9.81, 18.24], [-1.07, 3.59, 18.33], [-5.9, 7.19, 18.33], [-0.89, 6.36, 18.42], [2.76, 6.5, 20.6], [2.6, 3.74, 20.52], [5.3, 7.17, 20.56], [0.05, 2.62, 20.67], [-0.8, 6.34, 22.67], [-5.8, 7.0, 22.54], [-1.12, 3.76, 22.75], [-5.75, 9.78, 22.69], [0.05, 3.0, 24.92], [-0.4, 0.3, 24.41], [-7.0, 10.35, 24.91], [3.15, 5.58, 25.42], [-1.94, 10.03, 6.55], [-2.49, 7.69, 7.82], [-0.0, 10.99, 7.81], [-4.88, 6.29, 7.2], [-3.52, 2.7, 9.29], [-2.8, 10.65, 9.1], [1.59, 7.27, 9.38], [-8.35, 6.29, 9.53], [-4.64, 6.36, 11.51], [-4.82, 3.59, 11.6], [-2.15, 7.19, 11.6], [-2.07, 9.81, 11.7], [-3.14, 13.4, 13.75], [1.6, 7.19, 13.85], [-3.22, 10.78, 13.85], [-3.56, 2.77, 13.94], [-1.96, 9.96, 16.0], [-2.15, 7.19, 16.09], [-4.82, 3.59, 16.09], [-4.74, 6.22, 16.18], [1.68, 9.81, 18.24], [-3.22, 10.78, 18.33], [1.6, 7.19, 18.33], [-8.39, 6.36, 18.42], [-4.51, 6.19, 20.32], [0.61, 10.57, 20.74], [-2.09, 7.23, 20.57], [-2.07, 9.83, 20.61], [-3.13, 13.33, 22.62], [1.98, 7.21, 23.47], [-3.29, 10.69, 22.8], [-3.56, 2.87, 23.19], [-1.81, 9.7, 24.63], [-2.79, 6.94, 24.42], [-5.13, 4.2, 24.92], [-5.39, 6.75, 25.25], [-7.35, 7.39, 45.28], [-4.27, 12.16, 45.29], [-8.35, 8.88, 44.25], [-5.94, 7.08, 44.49], [-6.17, 8.43, 43.52], [-5.44, 11.13, 43.51], [1.78, 3.05, 42.82], [-3.74, 9.32, 42.81], [-5.81, 9.78, 41.99], [-3.13, 13.37, 41.95], [2.79, 4.41, 41.09], [-4.76, 7.96, 41.09], [-4.62, 10.65, 40.48], [-6.99, 8.9, 40.48], [-5.94, 7.08, 39.6], [-8.35, 8.88, 39.61], [-3.65, 11.97, 38.72], [-7.97, 7.58, 38.72], [-5.42, 8.48, 38.13], [-6.19, 11.07, 38.13], [-3.13, 13.37, 37.25], [-5.81, 9.78, 37.24], [-4.44, 9.81, 36.37], [-7.17, 9.75, 36.37], [-7.31, 7.05, 35.76], [-4.31, 12.51, 35.75], [-8.35, 8.88, 34.87], [-5.94, 7.08, 34.88], [-6.33, 8.38, 33.99], [-5.29, 11.18, 33.99], [1.81, 3.09, 33.4], [-3.78, 9.28, 33.4], [-5.81, 9.78, 32.52], [-3.13, 13.37, 32.51], [2.79, 4.41, 31.63], [-4.75, 7.96, 31.63], [-4.65, 10.65, 31.0], [-6.97, 8.93, 30.98], [-5.92, 7.09, 30.15], [-8.33, 8.92, 30.11], [-3.64, 12.0, 29.31], [-7.97, 7.55, 29.29], [-5.49, 8.43, 28.59], [-6.14, 11.1, 28.53], [1.4, 4.55, 27.75], [-5.69, 9.77, 27.66], [-4.26, 9.63, 26.92], [-6.96, 9.78, 26.61], [-2.26, 9.19, 45.28], [-4.54, 6.77, 45.29], [-3.26, 10.68, 44.25], [-0.85, 8.88, 44.49], [-1.08, 10.22, 43.52], [-5.7, 5.74, 43.51], [-2.78, 12.04, 42.82], [-4.01, 3.93, 42.81], [-0.72, 11.58, 41.99], [-3.39, 7.98, 41.95], [-7.12, 6.2, 41.09], [0.33, 9.76, 41.09], [-4.89, 5.26, 40.48], [-1.9, 10.7, 40.48], [-0.85, 8.88, 39.6], [-3.26, 10.68, 39.61], [-3.91, 6.58, 38.72], [-2.88, 9.38, 38.72], [-0.33, 10.28, 38.13], [-6.46, 5.68, 38.13], [-3.4, 7.98, 37.25], [-0.72, 11.58, 37.24], [-4.7, 4.42, 36.37], [-2.08, 11.54, 36.37], [-2.22, 8.85, 35.76], [-4.57, 7.12, 35.75], [-3.26, 10.68, 34.87], [-0.85, 8.88, 34.88], [-1.24, 10.17, 33.99], [-5.55, 5.79, 33.99], [-2.74, 12.08, 33.4], [-4.05, 3.89, 33.4], [-0.72, 11.58, 32.52], [-3.39, 7.98, 32.51], [-7.12, 6.21, 31.63], [0.34, 9.75, 31.62], [-4.88, 5.26, 31.02], [-1.91, 10.7, 31.02], [-0.88, 8.88, 30.17], [-3.27, 10.66, 30.16], [-3.87, 6.63, 29.29], [-2.91, 9.33, 29.31], [-0.42, 10.25, 28.66], [-6.3, 5.71, 28.63], [-3.15, 13.37, 27.9], [-0.8, 11.54, 27.71], [-4.81, 3.91, 26.7], [-2.2, 11.81, 26.93], [-2.52, 3.8, 45.28], [0.55, 8.57, 45.29], [-3.53, 5.29, 44.25], [-1.12, 3.49, 44.49], [-1.35, 4.83, 43.52], [-0.62, 7.54, 43.51], [-3.04, 6.65, 42.82], [1.08, 5.73, 42.81], [-0.98, 6.19, 41.99], [1.69, 9.78, 41.95], [-2.03, 8.0, 41.09], [0.07, 4.37, 41.09], [0.2, 7.06, 40.48], [-2.17, 5.31, 40.48], [-1.12, 3.49, 39.6], [-3.53, 5.29, 39.61], [1.17, 8.38, 38.72], [-3.14, 3.99, 38.72], [-0.6, 4.89, 38.13], [-1.37, 7.48, 38.13], [1.69, 9.78, 37.25], [-0.98, 6.18, 37.24], [0.38, 6.22, 36.37], [-2.35, 6.15, 36.37], [-2.48, 3.46, 35.76], [0.52, 8.91, 35.75], [-3.53, 5.29, 34.87], [-1.12, 3.49, 34.88], [-1.5, 4.78, 33.99], [-0.46, 7.58, 33.99], [-3.01, 6.69, 33.4], [1.04, 5.68, 33.4], [-0.98, 6.18, 32.52], [1.69, 9.78, 32.51], [-2.04, 8.0, 31.64], [0.09, 4.37, 31.61], [0.18, 7.06, 31.02], [-2.15, 5.3, 30.99], [-1.08, 3.5, 30.13], [-3.52, 5.3, 30.15], [1.19, 8.37, 29.29], [-3.16, 3.99, 29.22], [-0.69, 4.84, 28.55], [-1.31, 7.55, 28.62], [-3.4, 7.97, 27.81], [-1.0, 6.23, 27.67], [0.42, 6.18, 26.91], [-2.38, 6.39, 26.83], [2.56, 5.6, 45.28], [0.29, 3.18, 45.29], [1.56, 7.08, 44.25], [-5.67, 12.48, 44.49], [3.74, 6.63, 43.52], [-0.88, 2.15, 43.51], [2.04, 8.44, 42.82], [-8.83, 7.53, 42.81], [4.11, 7.98, 41.99], [1.43, 4.39, 41.95], [-2.3, 2.61, 41.09], [-4.49, 13.35, 41.09], [-0.07, 1.67, 40.48], [2.92, 7.11, 40.48], [-5.67, 12.47, 39.6], [1.56, 7.08, 39.61], [0.91, 2.99, 38.72], [1.95, 5.79, 38.72], [4.49, 6.69, 38.13], [-1.64, 2.09, 38.13], [1.43, 4.39, 37.25], [4.11, 7.98, 37.24], [0.12, 0.83, 36.37], [2.74, 7.95, 36.37], [2.61, 5.25, 35.76], [0.25, 3.52, 35.75], [1.56, 7.08, 34.87], [-5.67, 12.47, 34.88], [3.59, 6.58, 33.99], [-0.73, 2.19, 33.99], [2.08, 8.48, 33.4], [-8.87, 7.48, 33.4], [4.11, 7.98, 32.52], [1.43, 4.39, 32.51], [-2.31, 2.62, 31.61], [-4.49, 13.35, 31.62], [-0.04, 1.7, 30.99], [2.92, 7.09, 31.02], [-5.68, 12.45, 30.14], [1.55, 7.05, 30.18], [0.96, 3.02, 29.17], [1.89, 5.73, 29.3], [4.36, 6.64, 28.63], [-1.54, 2.11, 28.66], [1.73, 9.7, 27.94], [4.11, 7.98, 27.67], [0.18, 0.54, 26.89], [2.73, 8.32, 26.83]], "relaxed_positions_A": [[0.2, 2.84, 6.55], [-0.34, 0.5, 7.82], [2.14, 3.8, 7.81], [2.62, 6.29, 7.2], [-5.67, 9.89, 9.29], [-0.66, 3.46, 9.1], [-5.91, 7.27, 9.38], [-0.85, 6.29, 9.53], [2.86, 6.36, 11.51], [2.68, 3.59, 11.6], [-9.65, 7.19, 11.6], [0.08, 2.62, 11.7], [-0.99, 6.22, 13.75], [-5.9, 7.19, 13.85], [-1.07, 3.59, 13.85], [-5.71, 9.96, 13.94], [0.19, 2.77, 16.0], [0.0, 0.0, 16.09], [2.68, 3.59, 16.09], [2.76, 6.22, 16.18], [-5.82, 9.81, 18.24], [-1.07, 3.59, 18.33], [-5.9, 7.19, 18.33], [-0.89, 6.36, 18.42], [2.78, 6.52, 20.62], [2.59, 3.78, 20.46], [5.32, 7.16, 20.56], [0.06, 2.62, 20.68], [-0.8, 6.33, 22.68], [-5.81, 7.05, 22.55], [-1.13, 3.75, 22.74], [-5.78, 9.82, 22.69], [-0.02, 3.04, 24.98], [-0.44, 0.39, 24.32], [-7.04, 10.36, 24.91], [3.2, 5.59, 25.44], [-1.94, 10.03, 6.55], [-2.49, 7.69, 7.82], [-0.0, 10.99, 7.81], [-4.88, 6.29, 7.2], [-3.52, 2.7, 9.29], [-2.8, 10.65, 9.1], [1.59, 7.27, 9.38], [-8.35, 6.29, 9.53], [-4.64, 6.36, 11.51], [-4.82, 3.59, 11.6], [-2.15, 7.19, 11.6], [-2.07, 9.81, 11.7], [-3.14, 13.4, 13.75], [1.6, 7.19, 13.85], [-3.22, 10.78, 13.85], [-3.56, 2.77, 13.94], [-1.96, 9.96, 16.0], [-2.15, 7.19, 16.09], [-4.82, 3.59, 16.09], [-4.74, 6.22, 16.18], [1.68, 9.81, 18.24], [-3.22, 10.78, 18.33], [1.6, 7.19, 18.33], [-8.39, 6.36, 18.42], [-4.5, 6.2, 20.35], [0.58, 10.58, 20.71], [-2.09, 7.24, 20.57], [-2.1, 9.84, 20.63], [-3.12, 13.32, 22.66], [2.0, 7.15, 23.45], [-3.29, 10.66, 22.85], [-3.57, 2.85, 23.17], [-1.76, 9.66, 24.67], [-2.89, 6.94, 24.27], [-5.11, 4.2, 24.9], [-5.38, 6.77, 25.3], [-7.35, 7.38, 45.25], [-4.27, 12.15, 45.25], [-8.36, 8.87, 44.21], [-5.94, 7.08, 44.45], [-6.18, 8.42, 43.48], [-5.44, 11.13, 43.48], [1.78, 3.04, 42.78], [-3.74, 9.31, 42.77], [-5.81, 9.77, 41.95], [-3.13, 13.36, 41.92], [2.79, 4.4, 41.05], [-4.76, 7.95, 41.05], [-4.63, 10.64, 40.44], [-6.99, 8.89, 40.45], [-5.94, 7.08, 39.56], [-8.35, 8.87, 39.57], [-3.65, 11.96, 38.68], [-7.97, 7.58, 38.68], [-5.42, 8.47, 38.09], [-6.19, 11.06, 38.09], [-3.13, 13.36, 37.21], [-5.81, 9.77, 37.2], [-4.44, 9.8, 36.33], [-7.17, 9.74, 36.33], [-7.31, 7.04, 35.72], [-4.31, 12.5, 35.72], [-8.35, 8.87, 34.84], [-5.94, 7.07, 34.85], [-6.33, 8.37, 33.95], [-5.29, 11.17, 33.96], [1.81, 3.08, 33.36], [-3.78, 9.27, 33.37], [-5.81, 9.77, 32.49], [-3.13, 13.36, 32.48], [2.79, 4.41, 31.61], [-4.76, 7.95, 31.61], [-4.64, 10.63, 30.99], [-6.98, 8.93, 30.97], [-5.93, 7.08, 30.11], [-8.34, 8.91, 30.08], [-3.65, 12.0, 29.29], [-7.97, 7.53, 29.28], [-5.51, 8.43, 28.59], [-6.14, 11.08, 28.54], [1.39, 4.54, 27.7], [-5.7, 9.77, 27.65], [-4.28, 9.62, 26.91], [-6.99, 9.81, 26.62], [-2.26, 9.18, 45.25], [-4.54, 6.76, 45.25], [-3.27, 10.67, 44.21], [-0.85, 8.87, 44.45], [-1.09, 10.21, 43.48], [-5.71, 5.73, 43.48], [-2.78, 12.03, 42.78], [-4.01, 3.92, 42.77], [-0.72, 11.57, 41.95], [-3.4, 7.97, 41.92], [-7.12, 6.2, 41.05], [0.33, 9.75, 41.05], [-4.89, 5.25, 40.44], [-1.9, 10.69, 40.45], [-0.85, 8.87, 39.56], [-3.27, 10.67, 39.57], [-3.92, 6.57, 38.68], [-2.88, 9.37, 38.68], [-0.33, 10.27, 38.09], [-6.46, 5.67, 38.09], [-3.4, 7.97, 37.21], [-0.72, 11.57, 37.2], [-4.71, 4.41, 36.33], [-2.09, 11.53, 36.33], [-2.22, 8.84, 35.72], [-4.58, 7.11, 35.72], [-3.26, 10.67, 34.84], [-0.85, 8.87, 34.85], [-1.24, 10.16, 33.95], [-5.56, 5.78, 33.96], [-2.75, 12.07, 33.36], [-4.05, 3.88, 33.37], [-0.72, 11.57, 32.49], [-3.4, 7.97, 32.48], [-7.12, 6.2, 31.61], [0.33, 9.74, 31.6], [-4.87, 5.24, 31.0], [-1.92, 10.7, 31.0], [-0.89, 8.87, 30.12], [-3.28, 10.65, 30.13], [-3.88, 6.63, 29.27], [-2.91, 9.32, 29.28], [-0.41, 10.25, 28.63], [-6.31, 5.69, 28.62], [-3.15, 13.36, 27.87], [-0.8, 11.53, 27.68], [-4.79, 3.92, 26.69], [-2.21, 11.8, 26.93], [-2.53, 3.79, 45.25], [0.55, 8.56, 45.25], [-3.53, 5.28, 44.21], [-1.12, 3.48, 44.45], [-1.35, 4.82, 43.48], [-0.62, 7.53, 43.48], [-3.05, 6.64, 42.78], [1.08, 5.72, 42.77], [-0.99, 6.18, 41.95], [1.69, 9.77, 41.92], [-2.04, 7.99, 41.05], [0.07, 4.36, 41.05], [0.2, 7.05, 40.44], [-2.17, 5.3, 40.45], [-1.12, 3.48, 39.56], [-3.53, 5.28, 39.57], [1.17, 8.37, 38.68], [-3.14, 3.98, 38.68], [-0.6, 4.88, 38.09], [-1.37, 7.47, 38.09], [1.69, 9.77, 37.21], [-0.99, 6.18, 37.2], [0.38, 6.21, 36.33], [-2.35, 6.14, 36.33], [-2.49, 3.45, 35.72], [0.51, 8.9, 35.72], [-3.53, 5.28, 34.84], [-1.12, 3.48, 34.85], [-1.5, 4.77, 33.95], [-0.47, 7.58, 33.96], [-3.01, 6.68, 33.36], [1.04, 5.67, 33.37], [-0.99, 6.18, 32.49], [1.69, 9.77, 32.48], [-2.03, 8.0, 31.61], [0.08, 4.36, 31.59], [0.18, 7.04, 30.99], [-2.15, 5.31, 30.97], [-1.08, 3.5, 30.09], [-3.52, 5.29, 30.12], [1.19, 8.38, 29.28], [-3.16, 3.98, 29.21], [-0.69, 4.84, 28.54], [-1.31, 7.54, 28.58], [-3.41, 7.95, 27.75], [-1.0, 6.22, 27.64], [0.43, 6.16, 26.9], [-2.39, 6.35, 26.82], [2.56, 5.59, 45.25], [0.28, 3.17, 45.25], [1.56, 7.08, 44.21], [-5.68, 12.47, 44.45], [3.74, 6.62, 43.48], [-0.88, 2.14, 43.48], [2.04, 8.43, 42.78], [-8.83, 7.52, 42.77], [4.1, 7.97, 41.95], [1.43, 4.38, 41.92], [-2.3, 2.6, 41.05], [-4.49, 13.34, 41.05], [-0.07, 1.66, 40.44], [2.92, 7.1, 40.45], [-5.68, 12.47, 39.56], [1.56, 7.07, 39.57], [0.91, 2.98, 38.68], [1.94, 5.78, 38.68], [4.49, 6.68, 38.09], [-1.64, 2.08, 38.09], [1.43, 4.38, 37.21], [4.1, 7.97, 37.2], [0.12, 0.82, 36.33], [2.74, 7.94, 36.33], [2.6, 5.24, 35.72], [0.25, 3.51, 35.72], [1.56, 7.08, 34.84], [-5.68, 12.46, 34.85], [3.58, 6.57, 33.95], [-0.73, 2.18, 33.96], [2.08, 8.47, 33.36], [-8.87, 7.47, 33.37], [4.1, 7.97, 32.49], [1.43, 4.38, 32.48], [-2.3, 2.61, 31.59], [-4.5, 13.34, 31.6], [-0.05, 1.69, 30.98], [2.91, 7.09, 31.01], [-5.69, 12.44, 30.1], [1.55, 7.05, 30.15], [0.95, 3.01, 29.15], [1.9, 5.73, 29.27], [4.36, 6.65, 28.63], [-1.55, 2.1, 28.64], [1.73, 9.69, 27.9], [4.12, 7.98, 27.66], [0.2, 0.55, 26.9], [2.72, 8.3, 26.84]], "largest_force_eV_per_A": 0.056}, "run_times": ["structure search with the learned potential PET-MAD and D3 (264 atoms): 931 s on 16 vCPUs (AMD EPYC).", "r²SCAN+rVV10 potentials and edges of a bulk crystal in our DFT code, 2 runs (8 to 12 atoms): 5 to 7 s each on 16 vCPUs (AMD EPYC).", "HSE06 band edges of a bulk crystal in our DFT code, 2 runs (8 to 12 atoms): 17 to 29 s each on 16 vCPUs (AMD EPYC, Intel Xeon).", "r²SCAN+rVV10 relaxation of a slab in our DFT code, 3 runs (72 to 264 atoms): 95 to 1,281 s each on 16 vCPUs (AMD EPYC, Intel Xeon).", "r²SCAN+rVV10 single point of a slab in our DFT code, 3 runs (72 to 264 atoms): 68 to 513 s each on 16 vCPUs (AMD EPYC)."]}